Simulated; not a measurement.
{"material": "P6₃/mmc Ti₃Al(0001) on Fm-3m SrTe(100)", "family": "metals on semiconductors and insulators", "design": {"substrate": "SrTe", "film": "Ti3Al", "fit": 1}, "method": "One abrupt interface between two stoichiometric slabs in vacuum, at 0 K, with the film strained to the substrate. Indices are on the axes of each space group's standard setting. Each crystal was relaxed beforehand in r²SCAN+rVV10 in VASP. The learned potential PET-MAD ranked its faces and endings, and with D3 chose the arrangement, and but for magnetic metals and some other magnets set the film's thinning and inner displacements and each slab's far face, which DFT holds as they are. r²SCAN+rVV10 in our DFT code (PAW, 480 eV, dipole correction) relaxed up to 6 Å on each side of the interface, and the same atoms of each slab alone, for up to three pairs of endings. The values are those of the pair with the highest work of separation less the cost of its two cuts, which is the potential's less what the bare slabs gain in DFT. Band edges are those of the unstrained bulk crystals in HSE06, plus any spin–orbit shift from r²SCAN in VASP, lined up by the atoms' potentials in each slab's middle, and followed to the interface along any field there.", "check_against_measurements": {"summary": "The barriers were compared with published measurements on 249 pairs, whatever face was measured and with a pair's two barriers related by its measured gap, and were 0.45 eV off for electrons and 0.53 for holes (root mean square), with the largest misses on wide gaps. Their differences between two substrates under one metal beat predicting none, though for electrons only narrowly without the gaps of over 5 eV, but those between two metals on one substrate didn't: they were 0.44 eV off against 0.38, though 70% of those measured at 0.2 eV or more had the right sign. The works were compared with those of 62 pairs, mostly from liquid drops on ceramics or glass and then raised by 28% (the median by which the solid metals' calculated surface energies exceed their liquids' measured surface tensions), and were 0.76 J/m² too high on average, most of all on nitrides, SiC and diamond, and their differences were worse than predicting none (1.04 against 0.54 J/m²). The dipole is unchecked. Where two metals' barriers were calculated to differ by 0.65 eV or more, the measured difference was typically a third of that, so a ranking of metals is the calculation's, and may not hold in real contacts. The 25 electron barriers that were calculated at 0.6 eV or less, with 1.5 eV or more for holes, were 0.5 eV too low on average. About a fifth of the library was added after this comparison: most of its magnets, ordered alloys and semimetals, every crystal of over 24 atoms, and those with Pr, Nd or a noble gas. Eleven electron barriers with those metals, seven of them Cr's, were then 0.77 eV off, or 0.43 without Cr on BN, which was 2.2 eV too low. Three more were stopped unfinished.", "properties": {"electron barrier": {"bar": "missed, with an error in a change of substrate of 0.63 eV, against a bar of 0.40 and 1.31 for predicting no change", "least_change_taken_as_resolved": "0.65 eV"}, "hole barrier": {"bar": "missed, with an error in a change of substrate of 0.80 eV, against a bar of 0.40 and 1.71 for predicting no change", "least_change_taken_as_resolved": "0.8 eV"}}, "failed": {"a barrier's change between two metals on one substrate": "an error of 0.44 eV, against a bar of 0.40 and 0.38 for predicting no change", "work of separation": "an error in a change of 1.04 J/m², against a bar of 0.45 and 0.54 for predicting no change"}}, "known_limit": "Against measurements of liquid metals on crystals with a gap, this method's works of separation did worse than predicting no change. They are those of ideal, clean faces, and can be many times the measured ones, above all on diamond, SiC and nitrides. Our DFT code often warns that a k-mesh, which is shifted off Γ, lacks the crystal's symmetry. For 107 bulk crystals with that warning, the HSE06 gaps were within 0.1 eV of VASP's. Its effect on the slabs is untested.", "warnings": ["Nothing tests how far the two crystals would react in time, or whether this interface could be grown. Other faces, endings or oxygen contents can give very different values."], "substrate": {"formula": "SrTe", "space_group": "Fm-3m", "lattice_lengths_A": [6.679, 6.679, 6.679], "face": "(100)", "cells_in_the_ending": 1, "outer_planes_before_relaxing": "SrTe, SrTe at 3.3 Å", "on_the_relaxed_bare_face": "each element's outermost atom lies at a depth of 0.0 Å for Te and 0.1 Å for Sr", "hse06_gap_eV": 2.2, "r2scan_rvv10_gap_without_spin_orbit_coupling_eV": 2.1, "spin_orbit_coupling_included": true, "bare_ionisation_energy_eV": 4.61, "bare_electron_affinity_eV": 2.41}, "film": {"formula": "Ti3Al", "space_group": "P6_3/mmc", "lattice_lengths_A": [5.74, 5.74, 4.624], "face": "(0001)", "cells_in_the_ending": 1, "outer_planes_before_relaxing": "Ti₃Al, Ti₃Al at 2.3 Å", "on_the_relaxed_bare_face": "each element's outermost atom lies at a depth of 0.0 Å for Al and 0.1 Å for Ti", "note": "The lattice lengths are the unstrained crystal's, and the bare levels the strained film's.", "bare_work_function_eV": 4.43}, "fit": "5 cells of Ti₃Al(0001) on 6 of SrTe(100), with [1-100] along [011], in 133.8 Å² and 172 atoms; the film is strained by −1.3% and −5.0% in the plane and +1.7% along its normal", "values": {"electron_barrier_eV": 0.31, "hole_barrier_eV": 1.89, "work_of_separation_J_per_m2": 1.32, "shortest_distance_across_A": 2.85, "interface_dipole_eV": 1.71}, "standard_errors": {}, "definitions": {"electron_barrier_eV": "The substrate's conduction edge less the Fermi level.", "hole_barrier_eV": "The Fermi level less the substrate's valence edge.", "work_of_separation_J_per_m2": "The energy to part the interface into two relaxed slabs, with the film still strained.", "shortest_distance_across_A": "The shortest distance between an atom of the substrate and one of the film.", "interface_dipole_eV": "How far joining raises the film's levels against the substrate's, from where a common vacuum level puts them."}, "search": ["the learned potential PET-MAD, with D3's dispersion, relaxed 32 placings, and has a work of separation of 1.34 J/m² for this one", "SrTe ends, before relaxing and in one cell of its face, in SrTe, SrTe at 3.3 Å", "Ti₃Al ends, before relaxing and in one cell of its face, in Ti₃Al, Ti₃Al at 2.3 Å"], "other_endings": [], "bonding": "shortest distance across 2.85 Å (Ti–Te, the film's atom first); contacts within 1.17 times their covalent radii and 0.7 Å of both atoms' shortest: Ti–Te 10.5 per nm² at 2.85–3.38 Å, Al–Sr 3.7 per nm² at 3.07–3.57 Å, Ti–Sr 6.7 per nm² at 3.11–3.78 Å", "structure": {"cell_A": [[-9.446, 0.0, 0.0], [-4.723, -14.169, 0.0], [0.0, 0.0, 43.2]], "symbols": "Sr Te Sr Te Sr Te Sr Te Sr Te Sr Te Sr Te Sr Te Sr Te Sr Te Sr Te Sr Te Sr Te Sr Te Sr Te Sr Te Sr Te Sr Te Sr Te Sr Te Sr Te Sr Te Sr Te Sr Te Sr Te Sr Te Sr Te Sr Te Sr Te Sr Te Sr Te Sr Te Sr Te Sr Te Sr Te Sr Te Ti Ti Ti Al Ti Ti Ti Al Ti Ti Ti Al Ti Ti Ti Al Ti Ti Ti Al Ti Ti Ti Al Ti Ti Ti Al Ti Ti Ti Al Ti Ti Ti Al Ti Ti Ti Al Ti Ti Ti Al Ti Ti Ti Al Ti Ti Ti Al Ti Ti Ti Al Ti Ti Ti Al Ti Ti Ti Al Ti Ti Ti Al Ti Ti Ti Al Ti Ti Ti Al Ti Ti Ti Al Ti Ti Ti Al Ti Ti Ti Al Ti Ti Ti Al Ti Ti Ti Al Ti Ti Ti Al", "substrate_atoms": 72, "positions_from_the_learned_potential_A": [[-7.08, -7.08, 7.21], [-9.44, -9.44, 7.08], [-9.44, -9.44, 10.42], [-7.08, -7.08, 10.47], [-7.08, -7.08, 13.77], [-9.45, -9.45, 13.77], [-9.45, -9.45, 17.11], [-7.08, -7.08, 17.11], [-7.09, -7.09, 20.36], [-9.45, -9.47, 20.38], [-9.47, -9.2, 23.6], [-7.09, -7.09, 23.57], [-7.08, -2.36, 7.21], [-9.44, -4.72, 7.08], [-9.44, -4.72, 10.42], [-7.08, -2.36, 10.47], [-7.08, -2.36, 13.77], [-9.45, -4.72, 13.77], [-9.45, -4.72, 17.11], [-7.08, -2.36, 17.11], [-7.08, -2.37, 20.46], [-9.45, -4.68, 20.44], [-9.45, -4.77, 23.72], [-6.89, -2.54, 24.09], [-11.8, -7.08, 7.21], [-4.72, -9.44, 7.08], [-4.72, -9.44, 10.42], [-11.8, -7.08, 10.47], [-11.81, -7.08, 13.77], [-4.72, -9.45, 13.77], [-4.72, -9.45, 17.11], [-2.36, -7.08, 17.11], [-2.36, -7.08, 20.35], [-4.72, -9.49, 20.43], [-4.73, -9.41, 23.72], [-2.38, -7.08, 23.57], [-2.36, -2.36, 7.21], [-4.72, -4.72, 7.08], [-4.72, -4.72, 10.42], [-2.36, -2.36, 10.47], [-2.36, -2.36, 13.77], [-4.72, -4.72, 13.77], [-4.72, -4.72, 17.11], [-2.36, -2.36, 17.11], [-2.37, -2.37, 20.46], [-4.73, -4.7, 20.38], [-4.75, -4.96, 23.61], [-2.58, -2.56, 24.08], [-7.08, -11.8, 7.21], [-9.44, -14.17, 7.08], [-9.44, -14.16, 10.42], [-7.08, -11.8, 10.47], [-7.08, -11.81, 13.77], [-9.45, -14.17, 13.77], [-4.72, -0.0, 17.11], [-7.08, -11.81, 17.11], [-7.09, -11.8, 20.46], [-4.72, -0.0, 20.47], [-9.46, -14.17, 23.73], [-7.3, -11.61, 24.08], [-11.8, -11.8, 7.21], [-14.16, -14.17, 7.08], [-14.16, -14.16, 10.42], [-11.8, -11.8, 10.47], [-11.81, -11.81, 13.77], [-14.17, -14.17, 13.77], [-9.45, -0.0, 17.11], [-11.81, -11.81, 17.11], [-11.8, -11.8, 20.46], [-0.0, -0.0, 20.6], [-9.42, -0.0, 23.95], [-11.61, -11.63, 24.08], [-7.06, -4.32, 36.03], [-9.33, -5.66, 36.0], [-7.06, -7.0, 36.03], [-9.37, -2.83, 36.12], [-10.1, -4.21, 33.74], [-7.73, -2.83, 33.75], [-0.65, -1.44, 33.74], [-7.77, -5.66, 33.7], [-7.02, -4.27, 31.38], [-9.37, -5.66, 31.38], [-7.03, -7.03, 31.38], [-9.36, -2.82, 31.38], [-10.12, -4.2, 29.07], [-7.76, -2.83, 28.98], [-0.67, -1.47, 29.09], [-7.77, -5.65, 29.04], [-7.09, -4.28, 26.68], [-9.46, -5.64, 26.96], [-7.1, -7.02, 26.45], [-9.42, -2.81, 26.71], [-11.78, -7.15, 36.03], [-4.61, -8.49, 36.0], [-11.78, -9.83, 36.03], [-4.65, -5.66, 36.12], [-5.37, -7.04, 33.74], [-3.01, -5.66, 33.75], [-5.37, -4.28, 33.74], [-3.05, -8.49, 33.7], [-11.75, -7.11, 31.38], [-4.64, -8.49, 31.38], [-11.76, -9.87, 31.38], [-4.63, -5.66, 31.38], [-5.4, -7.02, 29.04], [-3.01, -5.68, 28.96], [-5.37, -4.25, 29.0], [-3.04, -8.49, 29.04], [-11.82, -7.13, 26.45], [-4.74, -8.51, 26.96], [-11.81, -9.88, 26.68], [-4.7, -5.66, 26.74], [-11.78, -12.82, 36.03], [-14.05, -14.16, 36.0], [-7.06, -1.33, 36.03], [-4.65, -11.33, 36.12], [-5.37, -12.71, 33.74], [-12.45, -11.33, 33.75], [-5.37, -9.95, 33.74], [-12.49, -14.16, 33.7], [-11.75, -12.77, 31.38], [-14.09, -14.16, 31.38], [-7.03, -1.37, 31.38], [-4.63, -11.33, 31.38], [-5.39, -12.68, 29.09], [-12.48, -11.32, 28.98], [-5.4, -9.95, 29.07], [-12.47, -14.16, 29.11], [-11.83, -12.83, 26.72], [-14.16, -14.16, 27.07], [-7.11, -1.32, 26.72], [-4.69, -11.34, 26.71], [-7.06, -9.99, 36.03], [-9.33, -11.33, 36.0], [-7.06, -12.67, 36.03], [-9.37, -8.49, 36.12], [-10.1, -9.87, 33.74], [-7.73, -8.49, 33.75], [-10.09, -7.11, 33.74], [-7.77, -11.32, 33.7], [-7.02, -9.94, 31.38], [-9.37, -11.33, 31.38], [-7.03, -12.7, 31.38], [-9.36, -8.49, 31.38], [-10.1, -9.9, 29.01], [-7.73, -8.47, 28.95], [-10.12, -7.13, 29.03], [-7.8, -11.32, 28.99], [-7.07, -9.95, 26.65], [-9.43, -11.34, 26.57], [-7.06, -12.75, 26.69], [-9.42, -8.5, 26.73], [-2.34, -1.48, 36.03], [-4.61, -2.82, 36.0], [-2.34, -4.17, 36.03], [-9.37, -14.16, 36.12], [-5.37, -1.37, 33.74], [-7.73, -14.16, 33.75], [-10.09, -12.78, 33.74], [-3.05, -2.82, 33.7], [-2.3, -1.44, 31.38], [-4.64, -2.82, 31.38], [-2.31, -4.2, 31.38], [-9.36, -14.16, 31.38], [-5.37, -1.39, 29.02], [-7.71, -14.16, 29.04], [-10.09, -12.76, 29.01], [-3.07, -2.83, 28.99], [-2.34, -1.41, 26.69], [-4.71, -2.8, 26.57], [-2.35, -4.21, 26.65], [-9.39, -14.16, 26.81]], "relaxed_positions_A": [[-7.08, -7.08, 7.21], [-9.44, -9.44, 7.08], [-9.44, -9.44, 10.42], [-7.08, -7.08, 10.47], [-7.08, -7.08, 13.77], [-9.45, -9.45, 13.77], [-9.45, -9.45, 17.11], [-7.08, -7.08, 17.11], [-7.09, -7.08, 20.38], [-9.45, -9.46, 20.36], [-9.49, -9.2, 23.59], [-7.1, -7.1, 23.59], [-7.08, -2.36, 7.21], [-9.44, -4.72, 7.08], [-9.44, -4.72, 10.42], [-7.08, -2.36, 10.47], [-7.08, -2.36, 13.77], [-9.45, -4.72, 13.77], [-9.45, -4.72, 17.11], [-7.08, -2.36, 17.11], [-7.08, -2.37, 20.5], [-9.45, -4.68, 20.42], [-9.43, -4.78, 23.75], [-6.92, -2.52, 24.06], [-11.8, -7.08, 7.21], [-4.72, -9.44, 7.08], [-4.72, -9.44, 10.42], [-11.8, -7.08, 10.47], [-11.81, -7.08, 13.77], [-4.72, -9.45, 13.77], [-4.72, -9.45, 17.11], [-2.36, -7.08, 17.11], [-2.37, -7.08, 20.38], [-4.72, -9.48, 20.42], [-4.71, -9.38, 23.75], [-2.38, -7.05, 23.59], [-2.36, -2.36, 7.21], [-4.72, -4.72, 7.08], [-4.72, -4.72, 10.42], [-2.36, -2.36, 10.47], [-2.36, -2.36, 13.77], [-4.72, -4.72, 13.77], [-4.72, -4.72, 17.11], [-2.36, -2.36, 17.11], [-2.37, -2.37, 20.5], [-4.73, -4.7, 20.36], [-4.76, -4.95, 23.59], [-2.57, -2.55, 24.06], [-7.08, -11.8, 7.21], [-9.44, -14.17, 7.08], [-9.44, -14.16, 10.42], [-7.08, -11.8, 10.47], [-7.08, -11.81, 13.77], [-9.45, -14.17, 13.77], [-4.72, 0.0, 17.11], [-7.08, -11.81, 17.11], [-7.09, -11.79, 20.5], [-4.72, 0.0, 20.47], [-9.47, -14.16, 23.75], [-7.29, -11.6, 24.06], [-11.8, -11.8, 7.21], [-14.16, -14.17, 7.08], [-14.16, -14.16, 10.42], [-11.8, -11.8, 10.47], [-11.81, -11.81, 13.77], [-14.17, -14.17, 13.77], [-9.45, 0.0, 17.11], [-11.81, -11.81, 17.11], [-11.8, -11.79, 20.5], [-0.01, 0.0, 20.58], [-9.43, 0.01, 23.95], [-11.65, -11.63, 24.06], [-7.06, -4.32, 36.03], [-9.33, -5.66, 36.01], [-7.05, -7.0, 36.03], [-9.37, -2.82, 36.12], [-10.09, -4.2, 33.74], [-7.73, -2.82, 33.76], [-0.64, -1.44, 33.74], [-7.76, -5.66, 33.71], [-7.02, -4.27, 31.38], [-9.36, -5.66, 31.38], [-7.03, -7.03, 31.38], [-9.35, -2.82, 31.38], [-10.13, -4.18, 29.06], [-7.77, -2.83, 28.99], [-0.68, -1.49, 29.1], [-7.77, -5.65, 29.03], [-7.1, -4.27, 26.68], [-9.46, -5.65, 26.94], [-7.09, -7.0, 26.44], [-9.4, -2.81, 26.73], [-11.78, -7.15, 36.03], [-4.6, -8.49, 36.01], [-11.78, -9.83, 36.03], [-4.64, -5.66, 36.12], [-5.37, -7.04, 33.74], [-3.0, -5.66, 33.76], [-5.36, -4.28, 33.74], [-3.04, -8.49, 33.71], [-11.74, -7.1, 31.38], [-4.64, -8.49, 31.38], [-11.75, -9.87, 31.38], [-4.63, -5.66, 31.38], [-5.42, -6.99, 29.04], [-3.01, -5.68, 28.96], [-5.36, -4.25, 29.01], [-3.05, -8.49, 29.03], [-11.81, -7.14, 26.44], [-4.74, -8.49, 26.94], [-11.82, -9.87, 26.67], [-4.69, -5.64, 26.74], [-11.78, -12.82, 36.03], [-14.05, -14.16, 36.01], [-7.05, -1.33, 36.03], [-4.64, -11.33, 36.12], [-5.37, -12.71, 33.74], [-12.45, -11.33, 33.76], [-5.36, -9.95, 33.74], [-12.49, -14.16, 33.71], [-11.74, -12.77, 31.38], [-14.08, -14.16, 31.38], [-7.03, -1.36, 31.38], [-4.63, -11.33, 31.38], [-5.4, -12.65, 29.1], [-12.49, -11.32, 28.99], [-5.4, -9.96, 29.06], [-12.47, -14.16, 29.11], [-11.85, -12.84, 26.71], [-14.17, -14.16, 27.06], [-7.13, -1.3, 26.71], [-4.68, -11.33, 26.73], [-7.06, -9.99, 36.03], [-9.33, -11.32, 36.01], [-7.05, -12.67, 36.03], [-9.37, -8.49, 36.12], [-10.09, -9.87, 33.74], [-7.73, -8.49, 33.76], [-10.09, -7.11, 33.74], [-7.76, -11.32, 33.71], [-7.02, -9.94, 31.38], [-9.36, -11.32, 31.38], [-7.03, -12.7, 31.38], [-9.35, -8.49, 31.38], [-10.09, -9.9, 29.01], [-7.73, -8.46, 28.96], [-10.14, -7.16, 29.04], [-7.8, -11.32, 28.98], [-7.04, -9.96, 26.61], [-9.4, -11.32, 26.56], [-7.02, -12.74, 26.66], [-9.41, -8.51, 26.74], [-2.33, -1.48, 36.03], [-4.6, -2.82, 36.01], [-2.33, -4.17, 36.03], [-9.37, -14.16, 36.12], [-5.37, -1.37, 33.74], [-7.73, -14.16, 33.76], [-10.09, -12.78, 33.74], [-3.04, -2.82, 33.71], [-2.3, -1.44, 31.38], [-4.64, -2.82, 31.38], [-2.31, -4.2, 31.38], [-9.35, -14.16, 31.38], [-5.37, -1.39, 29.02], [-7.7, -14.16, 29.03], [-10.09, -12.76, 29.02], [-3.07, -2.83, 28.98], [-2.3, -1.4, 26.66], [-4.67, -2.83, 26.56], [-2.32, -4.19, 26.61], [-9.38, -14.16, 26.82]], "largest_force_eV_per_A": 0.021}, "run_times": ["structure search with the learned potential PET-MAD and D3 (172 atoms): 195 s on 16 vCPUs (AMD EPYC).", "r²SCAN+rVV10 potentials and edges of a bulk crystal in our DFT code (2 atoms): 7 s on 16 vCPUs (AMD EPYC).", "HSE06 band edges of a bulk crystal in our DFT code (2 atoms): 7 s on 16 vCPUs (AMD EPYC).", "r²SCAN+rVV10 relaxation of a slab in our DFT code, 3 runs (72 to 172 atoms): 45 to 1,622 s each on 16 vCPUs (AMD EPYC, Intel Xeon).", "r²SCAN+rVV10 single point of a slab in our DFT code, 3 runs (72 to 172 atoms): 75 to 791 s each on 16 vCPUs (Intel Xeon)."]}